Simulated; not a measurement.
{"formula": "Fr3ZnH5", "space_group": "I4/mcm", "property": "effective masses", "method": {"name": "r²SCAN without spin–orbit coupling or phonons, as the bare bands' conductivity masses, averaged over each edge's carriers at 300 K", "program": "The DFT code and BoltzTraP2 26.3.1", "known_error": "In our tests against HSE06 with spin–orbit coupling, r²SCAN's mean masses were 8% off for the electrons of 12 semiconductors and 13% off for the holes of nine, which were mostly too light."}, "notes": ["A carrier's mass is the harmonic mean over directions.", "The distance to the next band is the least at one k-point, among the states within 0.1 eV of the edge.", "Spin–orbit coupling on its heavy atoms can change the masses markedly.", "Coordinates of k are in the reciprocal axes of the conventional cell.", "The remaining notes are on the crystal's structure and ground state.", "Nearly all the compounds of Fr from which the hull is built are copies of like elements' compounds, so a missing competing phase is likelier than usual.", "The gap in r²SCAN is typically 20 to 30% too narrow, by our tests."], "values": {"electron_mass_mₑ": 0.77, "electron_masses_by_direction_mₑ": {"in the ab plane": 0.96, "along c": 0.55}, "electron_density_of_states_mass_mₑ": 2.3, "effective_density_of_conduction_states_at_300_K_per_cm3": 8.8e+19, "conduction_bottom_at": "near k = (0.21, 0, 0)", "distance_to_the_next_conduction_band_eV": 0.0, "hole_mass_mₑ": 0.7, "hole_masses_by_direction_mₑ": {"in the ab plane": 0.78, "along c": 0.58}, "hole_density_of_states_mass_mₑ": 0.68, "effective_density_of_valence_states_at_300_K_per_cm3": 1.4e+19, "valence_top_at": "Γ", "distance_to_the_next_valence_band_eV": 1.11}, "structure": {"cell": {"a": 8.425, "c": 12.433}, "sites": [["Fr", "4a", 0, 0, 0.25], ["Fr", "8h", 0.1788, 0.6788, 0], ["Zn", "4b", 0, 0.5, 0.25], ["H", "4c", 0, 0, 0], ["H", "16l", 0.1129, 0.6129, 0.3281]], "relaxed_in": "r²SCAN", "starting_structure": "a guess, made by putting other elements into another crystal's structure, with its cell estimated from like compounds, by learned potentials and a fit to DFT's volumes"}, "ground_state": {"method": "r²SCAN", "program": "dft", "energy_above_hull_meV_per_atom": 0, "magnetic_order": "none"}, "notes_on_the_results": {"notes": ["The conduction band comes within 0.02 eV of its bottom at a point near k = (0.13, 0.13, 0) too."]}, "run_times": {"this_property": ["r²SCAN single point with band energies, 2 runs (18 atoms, 3×3×3 k-mesh): 15 s (bands at 1 k-point) and 31 s (bands at 18 k-points) on 4 vCPUs (Intel Xeon).", "r²SCAN single point with band energies, 5 runs (18 atoms, 3×3×3 k-mesh): from 9 s (bands at 97 k-points) to 70 s (bands at 320 k-points) on 16 vCPUs, summing to 2.8 min.", "BoltzTraP2, band interpolation and Boltzmann transport (18 atoms, 6 bands, 307 irreducible k-points): 5 s on 4 vCPUs (AMD EPYC).", "Together these used 48 vCPU-minutes."]}}